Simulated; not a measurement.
{"formula": "Ba7Ge(BO3)6", "space_group": "R-3", "property": "effective masses", "method": {"name": "r²SCAN without spin–orbit coupling or phonons, as the bare bands' conductivity masses, averaged over each edge's carriers at 300 K", "program": "The DFT code and BoltzTraP2 26.3.1", "known_error": "We have no test on bands as narrow as its holes', whose masses depend strongly on the functional, and whose real carriers often hop as small polarons, while in our tests the electrons' masses of 12 semiconductors were 8% off HSE06's."}, "notes": ["A carrier's mass is the harmonic mean over directions.", "The distance to the next band is the least at one k-point, among the states within 0.1 eV of the edge.", "Coordinates of k are in the reciprocal axes of the conventional cell.", "The remaining notes are on the crystal's structure and ground state.", "The gap in r²SCAN is typically 20 to 30% too narrow, by our tests."], "structure": {"cell": {"a": 13.019, "c": 9.494}, "sites": [["Ba", "3a", 0, 0, 0], ["Ba", "18f", 0.0362, 0.4694, 0.2989], ["Ge", "3b", 0, 0, 0.5], ["B", "18f", 0.0575, 0.1856, 0.2571], ["O", "18f", 0.0101, 0.2532, 0.212], ["O", "18f", 0.0285, 0.1375, 0.3948], ["O", "18f", 0.0338, 0.8643, 0.1776]], "relaxed_in": "r²SCAN", "starting_structure": "a guess, made by putting other elements into another crystal's structure, and relaxing or resizing it with learned potentials"}, "values": {"electron_mass_mₑ": 0.65, "electron_masses_by_direction_mₑ": {"in the ab plane": 0.69, "along c": 0.57}, "electron_density_of_states_mass_mₑ": 0.63, "effective_density_of_conduction_states_at_300_K_per_cm3": 1.3e+19, "conduction_bottom_at": "Γ", "distance_to_the_next_conduction_band_eV": 1.04, "hole_mass_mₑ": 12, "hole_masses_by_direction_mₑ": {"in the ab plane": 12, "along c": 12}, "hole_density_of_states_mass_mₑ": 16, "effective_density_of_valence_states_at_300_K_per_cm3": 1.6e+21, "valence_top_at": "near k = (0.15, 0.48, 0.17)", "distance_to_the_next_valence_band_eV": 0.0}, "ground_state": {"method": "r²SCAN", "program": "dft", "energy_above_hull_meV_per_atom": 9, "magnetic_order": "none"}, "run_times": {"this_property": ["r²SCAN single point with band energies, 5 runs (32 atoms, 3×3×3 k-mesh): from 9 s (bands at 23 k-points) to 57 s (bands at 320 k-points) on 16 vCPUs (AMD EPYC), summing to 2.9 min.", "r²SCAN single point with band energies (32 atoms, 3×3×3 k-mesh, bands at 1 k-point): 13 s on 4 vCPUs (AMD EPYC).", "BoltzTraP2, band interpolation and Boltzmann transport (32 atoms, 7 bands, 389 irreducible k-points): 4 s on 4 vCPUs (AMD EPYC).", "Together these used 47 vCPU-minutes."]}}